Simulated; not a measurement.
{"reaction": "WHCp2F + HF → WCp2F2 + H2", "what": "Protolysis in the gas: the F of HF takes the place of H on W, and that leaves with its H.", "abbreviations": {"Cp": "cyclopentadienyl, C5H5"}, "about": "One reaction of two uncharged molecules in the gas. The first is a precursor for atomic layer or chemical vapour deposition, a fragment of one or the product of its earlier exchanges, and the other a co-reactant, etchant, by-product or radical that it may meet. Such reactions run where doses overlap, and are only analogues of those on a surface. The reaction was listed by rule, so the same pair may react faster in another way, and its molecules may never have been made. Each is taken as a monomer, though some, such as BH3 and many of Al's, dimerise. Formulas show which atoms are joined, and no multiple bonds.", "method": {"program": "PySCF 2.15.1, in Gaussian basis sets with density fitting. Elements beyond Kr have scalar-relativistic core potentials, and lighter ones no relativity.", "search": "The learned potential OrbMol-v2 searched each molecule's shapes, conformers and spins. It sought the path from random guesses with the bonds half made, and by drawing the free molecules together, and followed each saddle down on both sides. Isomers of one complex are taken to interconvert freely.", "structures": "The lowest few forms of each molecule and the lowest path's saddles were relaxed in ωB97X-D3(BJ), in def2-TZVP with def2-SVP on C and H. So were that path's intermediates, and the reactants' complex and the deepest one where the potential binds them by over 34 kJ/mol, in one whole spin. That functional also gave the harmonic vibrations (by finite differences), the dipoles, the Mayer bond orders and the Hirshfeld charges, whose free atoms are spherical, spin-restricted Hartree–Fock ones.", "energies": "Single points on those structures in def2-TZVPD, with no counterpoise correction. ωB97M-V is the main method, and each molecule has the spin that is lowest in it. Open shells are unrestricted, and so is a singlet saddle, pair's complex or molecule with a partly filled d shell, where ωB97X-D3(BJ) finds that lower. Those states were tested for stability only in that functional, from which the others start. The d⁰ molecules of Cr, Ru and Os were tested too, unless a doubt says otherwise, but are taken as open shells only where all four functionals prefer that by 8 kJ/mol or more, since exact exchange favours it. Other singlet molecules are restricted and untested. r²SCAN has no exact exchange, and usually puts barriers too low. Spin–orbit coupling is left out, but for the levels of free O, OH and halogen atoms, which are from separate first-order PBE0 runs in our DFT code.", "thermal_terms": "Ideal gases at 1 bar, of rigid rotors with unscaled harmonic vibrations, each in one conformer. The entropy of modes under about 100 cm⁻¹ is damped by Grimme's formula. All the methods share these terms."}, "known_errors": ["Against measurements on small molecules, ωB97M-V missed three of our five marks. Its reaction enthalpies are off by 7 kJ/mol on average (8%) in 27 cases with no transition metal, which passed, and by 20 (24%) in 14 with one, which missed. Its 16 rates of abstraction are off threefold on average, which passed. Its 12 other rates are off twentyfold, and their changes between like cases by 106%, which missed. The worst are its only two of transition metals: Ti(NMe2)4 with NH3 is ten million times too slow, for no known reason, and Fe(CO)4 with H2, which changes spin, 20,000 times too fast. Its 20 activation energies are off by 7 kJ/mol (42%), which missed. In that order CCSD(T), which lacks that Ti case, is off by 6%, 16%, elevenfold, eightfold and 21%. Four more cases have no calculated rate. Nearly all the rates are of silanes and germanes, and none is of Mo, W, Ru, Rh or Ir, nor of an exchange between centres, a silylation, an addition to an oxo or a transfer of O.", "In 47 random cases with a rate, most of them small, a separate search from other random starts gave one over ten times higher in 1 (2%), by 300,000 times, and over ten times lower in 2.", "DFT refines only the potential's lowest saddle for a stage, unless that fails. "], "molecules": {"WHCp2F": {"spin": "singlet", "reacting_bonds": ["W–H 1.69 Å, order 0.87"], "charges_e": ["W +0.32"], "dipole_D": 3.41, "symmetry_number": 1}, "HF": {"spin": "singlet", "reacting_bonds": ["H–F 0.93 Å, order 0.97"], "dipole_D": 1.9, "symmetry_number": 1}, "WCp2F2": {"spin": "singlet", "reacting_bonds": ["W–F 1.98 Å, order 0.84"], "charges_e": ["W +0.43"], "dipole_D": 4.96, "symmetry_number": 2}, "H2": {"spin": "singlet", "reacting_bonds": ["H–H 0.76 Å, order 1.00"], "dipole_D": 0.0, "symmetry_number": 2}}, "reaction_enthalpy_at_298_K_kJ_mol": {"ωB97M-V": -31.3, "PW6B95-D3(BJ)": -34.0, "PBE0-D3(BJ)": -21.3, "r²SCAN-D4": -46.7, "range": "25.4 kJ/mol, 76% of their mean size", "signs": "agree"}, "of_which_zero_point_kJ_mol": -13.0, "reaction_entropy_at_298_K_J_mol_K": -31.4, "ωB97M-V_reaction_free_energy_at_1_bar_kJ_mol": {"100 °C": -19.6, "200 °C": -16.7, "300 °C": -14.0, "400 °C": -11.5}, "paths": [{"whole_spin": "singlet", "tries": 208, "path": "The lowest found, which DFT didn't confirm whole, so it has no rate. A lower one may exist.", "stages": [{"saddle_between": "the reactants' complex and an intermediate that of the reacting bonds has only the old W–H and the new W–F, by descents in DFT", "imaginary_mode_cm-1": "123i", "enthalpy_over_the_free_reactants_at_298_K_kJ_mol": {"ωB97M-V": 141.5, "PW6B95-D3(BJ)": 133.6, "PBE0-D3(BJ)": 148.2, "r²SCAN-D4": 122.9, "range": "25.3 kJ/mol, 19% of their mean size", "signs": "agree"}, "of_which_zero_point_kJ_mol": 5.0, "entropy_at_298_K_J_mol_K": -152.1, "parting": ["W–H 1.67 Å, order 0.85", "H–F 2.10 Å, order 0.00"], "forming": ["W–F 2.64 Å, order 0.30", "H–H 1.53 Å, order 0.00"], "other_bonds_between_the_two": ["W–H 1.65 Å, order 0.83"], "charge_on_the_first_reactants_atoms_e": 0.46, "structure_Å": "W 0.00 0.00 0.00; C -1.05 -1.80 1.29; H -0.81 -2.83 1.05; C -2.04 -1.02 0.64; H -2.74 -1.38 -0.10; C -1.97 0.31 1.18; H -2.59 1.16 0.92; C -0.91 0.34 2.11; H -0.58 1.24 2.63; C -0.31 -0.96 2.15; H 0.54 -1.26 2.76; C 2.34 0.29 0.29; H 2.86 -0.16 1.13; C 1.69 1.57 0.29; H 1.57 2.25 1.12; C 1.12 1.77 -0.99; H 0.55 2.64 -1.28; C 1.42 0.61 -1.79; H 1.13 0.45 -2.82; C 2.22 -0.26 -1.01; H 2.54 -1.25 -1.31; F 0.46 -1.89 -0.62; H -0.85 -0.29 -1.41; F -0.60 2.45 0.79; H -1.02 1.07 -0.74"}], "lowest_complexes_found": [{"what": "the reactants' complex", "enthalpy_over_the_free_reactants_at_298_K_kJ_mol": {"ωB97M-V": -62.5, "PW6B95-D3(BJ)": -58.3, "PBE0-D3(BJ)": -60.5, "r²SCAN-D4": -61.1, "range": "4.2 kJ/mol, 7% of their mean size", "signs": "agree"}, "entropy_at_298_K_J_mol_K": -123.0, "parting": ["W–H 1.69 Å, order 0.88", "H–F 0.97 Å, order 0.84"], "forming": ["W–F 3.62 Å, order 0.08", "H–H 3.80 Å, order 0.00"], "other_bonds_between_the_two": ["F–H 1.49 Å, order 0.16"], "charge_on_the_first_reactants_atoms_e": 0.17}]}], "doubts": ["Some of these results are doubtful; see the notes after them."], "notes_on_the_results": {"doubts": ["On the potential the singlet saddle's descent towards the products stops in a strained form, about 195 kJ/mol over them. The way between the two wasn't sought, so the barrier may be higher.", "In DFT the singlet path stops at an intermediate, and the rest of the way wasn't followed, so a higher saddle may have been missed."]}, "run_times": ["search over shapes, conformers and spins, with the learned potential OrbMol-v2, 4 runs (2 to 23 atoms): 12 to 184 s each on 4 vCPUs (AMD EPYC, Intel Xeon).", "ωB97X-D3(BJ) relaxations and vibrations, and single points in four functionals, in PySCF, 2 runs (23 atoms): 3,002 to 4,122 s each on 8 vCPUs (AMD EPYC).", "ωB97X-D3(BJ) relaxations and vibrations, and single points in four functionals, in PySCF, 2 runs (2 atoms): 8 to 10 s each on 4 vCPUs (AMD EPYC).", "search for a reaction's path, with the learned potential OrbMol-v2, 2 runs (25 atoms): 1,346 to 1,691 s each on 16 vCPUs (AMD EPYC).", "ωB97X-D3(BJ) saddle search and vibrations, and single points in four functionals, in PySCF (25 atoms): 6,423 s on 16 vCPUs (AMD EPYC).", "ωB97X-D3(BJ) relaxation of a complex, its vibrations, and single points in four functionals, in PySCF (25 atoms): 3,646 s on 16 vCPUs (Intel Xeon)."]}